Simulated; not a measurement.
{"material": "Fm-3m PbSe(111) on R-3 Zn₂SiO₄(21-31)", "family": "junctions of semiconductors and insulators", "design": {"substrate": "Zn2SiO4", "film": "PbSe", "fit": 1}, "method": "One abrupt interface between two stoichiometric slabs in vacuum, at 0 K, with the film strained to the substrate. Indices are on the axes of each space group's standard setting. Each crystal was relaxed beforehand in r²SCAN+rVV10 in VASP. The learned potential PET-MAD ranked its faces and endings, and with D3 chose the arrangement, and but for magnetic metals and some other magnets set the film's thinning and inner displacements and each slab's far face, which DFT holds as they are. r²SCAN+rVV10 in our DFT code (PAW, 480 eV, dipole correction) relaxed up to 6 Å on each side of the interface, and the same atoms of each slab alone, for up to three pairs of endings. The values are those of the pair with the highest work of separation less the cost of its two cuts, which is the potential's less what the bare slabs gain in DFT. Band edges are those of the unstrained bulk crystals in HSE06, plus any spin–orbit shift, lined up by the atoms' potentials in each slab's middle, and followed to the interface along any field there. The spin–orbit shifts of PbSe are HSE06's own, on that build. They're how far the whole zone's edges move, against the mean potential, when the coupling is turned on. The spin–orbit shifts of Zn₂SiO₄ are from r²SCAN in VASP.", "check_against_measurements": {"summary": "The valence offsets were compared with published measurements on 103 pairs, whatever face was measured, and the conduction offsets on 40, many of them derived from measured gaps. They were 0.91 and 0.93 eV off (root mean square). Half of the valence offsets were within 0.38 eV, but 19 missed by over 1 eV, and the worst by 3.9 eV. Sorted afterwards, those with a face that is said to be made neutral by a partly filled plane, or with a warning of a field, did no better than predicting no change, and those with a gap of over 6 eV were about 1.2 eV off. The work and the dipole are unchecked. About a fifth of the library was added after this comparison: most of its magnets, ordered alloys and semimetals, every crystal of over 24 atoms, and those with Pr, Nd or a noble gas.", "properties": {"valence offset": {"bar": "missed, with a mean error in a change of 0.92 eV, against a bar of 0.35 and 1.76 for predicting no change", "least_change_taken_as_resolved": "0.95 eV"}, "conduction offset": {"bar": "missed, with a mean error in a change of 0.70 eV, against a bar of 0.35 and 1.42 for predicting no change", "least_change_taken_as_resolved": "0.95 eV"}}}, "known_limit": "Our DFT code often warns that a k-mesh, which is shifted off Γ, lacks the crystal's symmetry. For 107 bulk crystals with that warning, the HSE06 gaps were within 0.1 eV of VASP's. Its effect on the slabs is untested.", "warnings": ["Only those faces of Zn₂SiO₄ that have small cells were tried, so it may have one of lower energy.", "Nothing tests how far the two crystals would react in time, or whether this interface could be grown. Other faces, endings or oxygen contents can give very different values."], "caution": "Some of these results are doubtful; see the notes after them.", "substrate": {"formula": "Zn2SiO4", "space_group": "R-3", "lattice_lengths_A": [13.916, 13.916, 9.281], "face": "(21-31)", "cells_in_the_ending": 1, "outer_planes_before_relaxing": "Zn₂, Zn₂O₄ at 0.5 Å, ZnO₃ at 0.9 Å, ZnO at 1.1 Å (the cut goes through a plane of Zn₃, and leaves it partly filled, with Zn₂)", "on_the_relaxed_bare_face": "each element's outermost atom lies at a depth of 0.0 Å for O, 0.3 Å for Zn and 1.0 Å for Si", "hse06_gap_eV": 4.85, "r2scan_rvv10_gap_without_spin_orbit_coupling_eV": 3.43, "spin_orbit_coupling_included": true, "bare_ionisation_energy_eV": 8.25, "bare_electron_affinity_eV": 3.4}, "film": {"formula": "PbSe", "space_group": "Fm-3m", "lattice_lengths_A": [6.145, 6.145, 6.145], "face": "(111)", "cells_in_the_ending": 2, "outer_planes_before_relaxing": "Pb, Se₂ at 1.8 Å", "on_the_relaxed_bare_face": "each element's outermost atom lies at a depth of 0.0 Å for Pb and 1.3 Å for Se", "note": "The lattice lengths are the unstrained crystal's, and the bare levels the strained film's.", "hse06_gap_eV": 0.15, "r2scan_rvv10_gap_without_spin_orbit_coupling_eV": 0.57, "spin_orbit_coupling_included": true, "bare_ionisation_energy_eV": 4.02, "bare_electron_affinity_eV": 3.87}, "fit": "8 cells of PbSe(111) on 1 of Zn₂SiO₄(21-31), with [10-1] along [1-10-1], in 126.9 Å² and 322 atoms; the film is strained by +0.9% and −3.9% in the plane and +2.1% along its normal", "values": {"valence_offset_eV": 3.33, "conduction_offset_eV": -1.37, "work_of_separation_J_per_m2": 0.91, "shortest_distance_across_A": 2.28, "interface_dipole_eV": -0.9, "alignment": "straddling (type I), with the lower conduction edge in PbSe and the higher valence edge in PbSe"}, "standard_errors": {}, "definitions": {"valence_offset_eV": "The film's valence edge less the substrate's.", "conduction_offset_eV": "The film's conduction edge less the substrate's.", "work_of_separation_J_per_m2": "The energy to part the interface into two relaxed slabs, with the film still strained.", "shortest_distance_across_A": "The shortest distance between an atom of the substrate and one of the film.", "interface_dipole_eV": "How far joining raises the film's levels against the substrate's, from where a common vacuum level puts them."}, "search": ["the learned potential PET-MAD, with D3's dispersion, relaxed 32 placings, and has a work of separation of 0.93 J/m² for this one", "Zn₂SiO₄ ends, before relaxing and in one cell of its face, in Zn₂, Zn₂O₄ at 0.5 Å, ZnO₃ at 0.9 Å, ZnO at 1.1 Å (the cut goes through a plane of Zn₃, and leaves it partly filled, with Zn₂)", "PbSe(111) is made neutral by a partly filled outer plane, and ends, before relaxing and in 2 cells of its face, in Pb, Se₂ at 1.8 Å"], "other_endings": [], "bonding": "shortest distance across 2.28 Å (Pb–O, the film's atom first); contacts within 1.17 times their covalent radii and 0.7 Å of both atoms' shortest: Pb–O 3.2 per nm² at 2.28–2.41 Å, Se–Zn 3.9 per nm² at 2.36–2.53 Å, Pb–Zn 1.6 per nm² at 2.96–3.13 Å", "structure": {"cell_A": [[8.61, 0.0, 0.0], [0.698, 14.738, 0.0], [0.0, 0.0, 60.48]], "symbols": "Zn Zn O O O Zn O Zn O O O Zn O Zn Si Si O O O O Si Si O O O O Si Si Zn O Zn O O O Zn O Zn O O O Zn Zn Zn Zn O O O Zn O Zn O O O Zn O Zn Si Si O O O O Si Si O O O O Si Si Zn O Zn O O O Zn O Zn O O O Zn Zn Zn Zn O O O Zn O Zn O O O Zn O Zn Si Si O O O O Si Si O O O O Si Si Zn O Zn O O O Zn O Zn O O O Zn Zn Zn Zn O O O Zn O Zn O O O Zn O Zn Si Si O O O O Si Si O O O O Si Si Zn O Zn O O O Zn O Zn O O O Zn Zn Zn Zn O O O Zn O Zn O O O Zn O Zn Si Si O O O O Si Si O O O O Si Si Zn O Zn O O O Zn O Zn O O O Zn Zn Pb Se Se Pb Pb Se Se Pb Pb Se Se Pb Pb Se Se Pb Pb Se Se Pb Pb Se Se Pb Pb Se Se Pb Pb Se Se Pb Pb Se Se Pb Pb Se Se Pb Pb Se Se Pb Pb Se Se Pb Pb Se Se Pb Pb Se Se Pb Pb Se Se Pb Pb Se Se Pb Pb Se Se Pb Pb Se Se Pb Pb Se Se Pb Pb Se Se Pb Pb Se Se Pb Pb Se Se Pb Pb Se Se Pb Pb Se Se Pb Pb Se Se Pb Pb Se Se Pb Pb Se Se Pb Pb Se Se Pb", "substrate_atoms": 210, "positions_from_the_learned_potential_A": [[7.27, 10.04, 8.22], [0.17, 2.16, 7.98], [7.82, 0.3, 7.73], [1.21, 3.75, 7.93], [7.14, 8.38, 7.65], [6.03, 0.0, 8.16], [4.54, 7.96, 8.02], [2.92, 7.16, 8.35], [1.68, 13.05, 8.05], [5.34, 13.55, 8.19], [7.08, 3.22, 8.46], [7.74, 5.02, 8.66], [1.41, 8.21, 8.48], [2.54, 11.67, 8.86], [5.99, 7.81, 8.63], [0.97, 14.28, 8.77], [6.98, 11.64, 8.98], [1.17, 0.85, 9.14], [6.33, 6.25, 9.05], [3.18, 5.38, 9.07], [1.85, 4.43, 9.26], [5.53, 12.41, 9.29], [4.32, 11.29, 9.34], [1.19, 10.54, 9.73], [5.83, 1.23, 9.68], [0.62, 5.41, 9.75], [6.52, 2.67, 9.9], [1.4, 8.9, 9.92], [4.87, 5.45, 10.09], [6.03, 8.81, 10.01], [8.43, 11.81, 10.33], [8.85, 13.69, 10.17], [2.22, 3.35, 10.42], [5.39, 3.65, 10.56], [4.41, 9.73, 10.58], [2.85, 8.62, 10.65], [0.98, 1.91, 10.75], [8.89, 8.29, 10.93], [5.68, 13.02, 10.8], [7.79, 2.65, 10.94], [5.36, 0.14, 11.19], [8.83, 6.4, 11.34], [3.81, 2.96, 11.45], [7.22, 9.05, 11.55], [4.87, 6.45, 11.8], [7.71, 10.92, 11.89], [3.84, 1.08, 11.93], [3.16, 7.33, 12.06], [1.24, 0.62, 12.15], [9.06, 14.15, 12.09], [7.31, 5.6, 12.24], [1.81, 5.99, 12.38], [4.38, 10.48, 12.46], [5.05, 12.32, 12.5], [6.72, 0.33, 12.54], [7.66, 3.73, 12.56], [2.69, 0.44, 12.86], [6.09, 6.48, 12.88], [3.45, 3.97, 13.07], [6.65, 8.0, 13.09], [3.66, 13.58, 13.14], [9.2, 12.61, 13.32], [7.94, 11.57, 13.38], [2.07, 4.77, 13.42], [0.8, 3.73, 13.47], [6.35, 2.75, 13.66], [3.35, 8.34, 13.71], [6.56, 12.37, 13.73], [3.91, 9.85, 13.91], [6.62, 1.16, 13.93], [2.35, 12.62, 14.23], [2.55, 1.25, 14.27], [4.95, 4.0, 14.3], [5.65, 5.82, 14.32], [8.21, 10.37, 14.45], [2.72, 10.75, 14.59], [0.92, 2.22, 14.71], [8.05, 0.97, 14.71], [6.87, 9.0, 14.75], [5.45, 0.52, 14.86], [2.29, 5.44, 14.89], [5.16, 9.88, 14.96], [2.77, 7.29, 15.24], [6.18, 13.38, 15.34], [1.18, 10.06, 15.55], [3.9, 1.41, 15.65], [2.21, 13.56, 15.92], [4.38, 3.26, 15.99], [1.22, 8.18, 16.02], [9.1, 14.44, 16.14], [7.23, 7.73, 16.17], [5.75, 6.48, 16.18], [4.64, 12.69, 16.3], [7.77, 13.06, 16.44], [1.02, 2.88, 16.57], [1.72, 4.71, 16.59], [4.12, 7.45, 16.61], [5.02, 10.82, 16.66], [8.66, 7.54, 16.95], [3.45, 13.59, 16.97], [0.81, 11.07, 17.16], [3.32, 0.36, 17.18], [0.32, 5.95, 17.23], [5.87, 4.97, 17.41], [4.6, 3.93, 17.47], [8.04, 11.87, 17.51], [6.77, 10.83, 17.56], [3.71, 9.85, 17.75], [8.63, 0.7, 17.8], [3.22, 4.73, 17.82], [0.58, 2.22, 18.0], [3.98, 8.26, 18.02], [7.63, 4.98, 18.32], [8.52, 8.35, 18.36], [2.31, 11.1, 18.39], [3.01, 12.93, 18.41], [4.88, 2.74, 18.54], [8.0, 3.12, 18.68], [6.89, 9.32, 18.8], [5.41, 8.07, 18.8], [3.54, 1.36, 18.84], [2.81, 7.62, 18.95], [8.26, 12.55, 18.98], [1.82, 2.24, 19.05], [8.74, 14.39, 19.32], [2.85, 5.74, 19.43], [6.46, 2.43, 19.64], [1.26, 8.51, 19.74], [7.48, 5.93, 20.01], [1.74, 10.36, 20.08], [6.5, 0.54, 20.11], [5.77, 6.8, 20.22], [3.9, 0.1, 20.26], [3.11, 13.59, 20.27], [1.31, 5.05, 20.38], [4.43, 5.43, 20.53], [6.99, 9.98, 20.66], [7.69, 11.81, 20.68], [1.49, 14.56, 20.7], [1.68, 3.19, 20.75], [6.02, 14.64, 21.04], [8.73, 5.95, 21.06], [6.08, 3.44, 21.25], [0.68, 7.46, 21.27], [6.29, 13.05, 21.32], [3.23, 12.07, 21.5], [1.97, 11.04, 21.56], [4.7, 4.23, 21.6], [3.44, 3.2, 21.65], [0.38, 2.22, 21.84], [5.99, 7.81, 21.88], [0.59, 11.83, 21.91], [6.56, 9.31, 22.09], [0.64, 0.63, 22.11], [5.0, 12.04, 22.35], [5.22, 0.71, 22.45], [7.57, 3.44, 22.49], [8.28, 5.26, 22.48], [2.27, 9.86, 22.65], [5.37, 10.21, 22.8], [3.58, 1.66, 22.81], [2.07, 0.45, 22.91], [0.94, 8.47, 22.9], [8.09, 0.01, 23.08], [4.93, 4.91, 23.08], [7.83, 9.37, 23.11], [5.22, 6.79, 23.31], [8.84, 12.85, 23.52], [3.83, 9.6, 23.83], [6.52, 0.91, 23.88], [4.94, 13.06, 24.0], [6.92, 2.8, 24.24], [3.79, 7.69, 24.26], [3.15, 13.8, 24.2], [1.24, 7.09, 24.22], [8.25, 6.02, 24.28], [7.36, 12.25, 24.66], [1.89, 12.35, 24.46], [3.92, 2.3, 24.64], [4.62, 4.16, 24.83], [6.65, 7.02, 24.57], [7.72, 10.34, 24.76], [2.61, 6.93, 25.08], [6.08, 13.16, 25.16], [3.5, 10.48, 25.55], [6.63, 14.66, 25.45], [3.0, 5.32, 25.24], [8.45, 4.48, 25.57], [7.25, 3.37, 25.74], [2.1, 11.32, 25.72], [0.83, 10.26, 25.77], [6.3, 9.44, 25.78], [2.85, 0.0, 25.88], [5.99, 4.31, 26.28], [3.32, 1.56, 25.97], [6.54, 7.83, 25.97], [1.66, 4.13, 25.76], [2.32, 7.55, 26.55], [5.1, 10.66, 26.73], [5.47, 12.57, 26.56], [7.51, 2.15, 26.76], [1.94, 2.39, 26.33], [0.77, 8.65, 27.07], [7.92, 7.48, 26.74], [6.02, 0.87, 27.26], [5.37, 7.12, 26.88], [2.2, 12.2, 27.08], [4.31, 1.74, 27.23], [3.76, 13.35, 27.34], [6.63, 5.73, 27.56], [3.26, 1.67, 52.83], [1.3, 2.88, 51.34], [3.87, 13.9, 51.46], [5.37, 0.39, 49.46], [1.06, 0.44, 49.66], [3.31, 1.61, 47.69], [7.54, 1.62, 47.76], [1.11, 2.83, 45.92], [3.79, 13.89, 45.92], [5.3, 0.38, 44.11], [0.99, 0.38, 44.11], [3.2, 1.6, 42.3], [7.51, 1.6, 42.3], [1.11, 2.83, 40.49], [3.79, 13.89, 40.49], [5.3, 0.38, 38.68], [0.99, 0.38, 38.68], [3.2, 1.6, 36.87], [7.51, 1.6, 36.87], [1.11, 2.83, 35.06], [3.79, 13.89, 35.06], [5.33, 0.37, 33.26], [0.95, 0.24, 33.24], [3.21, 1.64, 31.43], [7.5, 1.59, 31.53], [1.17, 2.92, 29.64], [3.59, 13.96, 29.66], [0.66, 0.92, 27.74], [1.63, 12.72, 52.83], [8.28, 13.93, 51.34], [1.55, 10.21, 51.46], [3.74, 11.44, 49.46], [8.04, 11.49, 49.66], [1.68, 12.66, 47.69], [5.91, 12.67, 47.76], [8.09, 13.89, 45.92], [1.46, 10.2, 45.92], [3.67, 11.43, 44.11], [7.97, 11.43, 44.11], [1.58, 12.66, 42.3], [5.88, 12.66, 42.3], [8.09, 13.89, 40.49], [1.46, 10.2, 40.49], [3.67, 11.43, 38.68], [7.97, 11.43, 38.68], [1.58, 12.66, 36.87], [5.88, 12.66, 36.87], [8.09, 13.89, 35.06], [1.46, 10.2, 35.06], [3.6, 11.51, 33.13], [7.92, 11.4, 33.29], [1.56, 12.64, 31.48], [5.77, 12.77, 31.12], [7.62, 14.32, 29.19], [1.17, 9.8, 29.25], [8.23, 11.82, 27.87], [7.91, 9.04, 52.83], [5.96, 10.25, 51.34], [7.83, 6.53, 51.46], [1.41, 7.75, 49.46], [5.72, 7.81, 49.66], [7.97, 8.98, 47.69], [3.58, 8.99, 47.76], [5.76, 10.2, 45.92], [7.74, 6.52, 45.92], [1.34, 7.74, 44.11], [5.65, 7.74, 44.11], [7.86, 8.97, 42.3], [3.55, 8.97, 42.3], [5.76, 10.2, 40.49], [7.74, 6.52, 40.49], [1.34, 7.74, 38.68], [5.65, 7.74, 38.68], [7.86, 8.97, 36.87], [3.55, 8.97, 36.87], [5.76, 10.2, 35.06], [7.74, 6.52, 35.06], [1.25, 7.81, 33.19], [5.52, 7.82, 33.34], [7.64, 8.91, 30.93], [3.4, 8.87, 31.64], [5.82, 10.53, 29.17], [7.46, 6.22, 29.72], [3.84, 8.31, 28.05], [5.59, 5.35, 52.83], [3.63, 6.56, 51.34], [5.5, 2.85, 51.46], [7.7, 4.07, 49.46], [3.39, 4.12, 49.66], [5.64, 5.29, 47.69], [1.26, 5.3, 47.76], [3.44, 6.52, 45.92], [5.41, 2.83, 45.92], [7.63, 4.06, 44.11], [3.32, 4.06, 44.11], [5.53, 5.29, 42.3], [1.23, 5.29, 42.3], [3.44, 6.52, 40.49], [5.41, 2.83, 40.49], [7.63, 4.06, 38.68], [3.32, 4.06, 38.68], [5.53, 5.29, 36.87], [1.23, 5.29, 36.87], [3.44, 6.52, 35.06], [5.41, 2.83, 35.06], [7.6, 3.99, 33.37], [3.19, 4.04, 33.38], [5.47, 5.25, 31.57], [1.05, 5.26, 31.47], [3.29, 6.37, 29.94], [5.42, 2.88, 29.96], [3.58, 3.88, 28.26]], "relaxed_positions_A": [[7.27, 10.04, 8.22], [0.17, 2.16, 7.98], [7.82, 0.3, 7.73], [1.21, 3.75, 7.93], [7.14, 8.38, 7.65], [6.03, 0.0, 8.16], [4.54, 7.96, 8.02], [2.92, 7.16, 8.35], [1.68, 13.05, 8.05], [5.34, 13.55, 8.19], [7.08, 3.22, 8.46], [7.74, 5.02, 8.66], [1.41, 8.21, 8.48], [2.54, 11.67, 8.86], [5.99, 7.81, 8.63], [0.97, 14.28, 8.77], [6.98, 11.64, 8.98], [1.17, 0.85, 9.14], [6.33, 6.25, 9.05], [3.18, 5.38, 9.07], [1.85, 4.43, 9.26], [5.53, 12.41, 9.29], [4.32, 11.29, 9.34], [1.19, 10.54, 9.73], [5.83, 1.23, 9.68], [0.62, 5.41, 9.75], [6.52, 2.67, 9.9], [1.4, 8.9, 9.92], [4.87, 5.45, 10.09], [6.03, 8.81, 10.01], [8.43, 11.81, 10.33], [8.85, 13.69, 10.17], [2.22, 3.35, 10.42], [5.39, 3.65, 10.56], [4.41, 9.73, 10.58], [2.85, 8.62, 10.65], [0.98, 1.91, 10.75], [8.89, 8.29, 10.93], [5.68, 13.02, 10.8], [7.79, 2.65, 10.94], [5.36, 0.14, 11.19], [8.83, 6.4, 11.34], [3.81, 2.96, 11.45], [7.22, 9.05, 11.55], [4.87, 6.45, 11.8], [7.71, 10.92, 11.89], [3.84, 1.08, 11.93], [3.16, 7.33, 12.06], [1.24, 0.62, 12.15], [9.06, 14.15, 12.09], [7.31, 5.6, 12.24], [1.81, 5.99, 12.38], [4.38, 10.48, 12.46], [5.05, 12.32, 12.5], [6.72, 0.33, 12.54], [7.66, 3.73, 12.56], [2.69, 0.44, 12.86], [6.09, 6.48, 12.88], [3.45, 3.97, 13.07], [6.65, 8.0, 13.09], [3.66, 13.58, 13.14], [9.2, 12.61, 13.32], [7.94, 11.57, 13.38], [2.07, 4.77, 13.42], [0.8, 3.73, 13.47], [6.35, 2.75, 13.66], [3.35, 8.34, 13.71], [6.56, 12.37, 13.73], [3.91, 9.85, 13.91], [6.62, 1.16, 13.93], [2.35, 12.62, 14.23], [2.55, 1.25, 14.27], [4.95, 4.0, 14.3], [5.65, 5.82, 14.32], [8.21, 10.37, 14.45], [2.72, 10.75, 14.59], [0.92, 2.22, 14.71], [8.05, 0.97, 14.71], [6.87, 9.0, 14.75], [5.45, 0.52, 14.86], [2.29, 5.44, 14.89], [5.16, 9.88, 14.96], [2.77, 7.29, 15.24], [6.18, 13.38, 15.34], [1.18, 10.06, 15.55], [3.9, 1.41, 15.65], [2.21, 13.56, 15.92], [4.38, 3.26, 15.99], [1.22, 8.18, 16.02], [9.1, 14.44, 16.14], [7.23, 7.73, 16.17], [5.75, 6.48, 16.18], [4.64, 12.69, 16.3], [7.77, 13.06, 16.44], [1.02, 2.88, 16.57], [1.72, 4.71, 16.59], [4.12, 7.45, 16.61], [5.02, 10.82, 16.66], [8.66, 7.54, 16.95], [3.45, 13.59, 16.97], [0.81, 11.07, 17.16], [3.32, 0.36, 17.18], [0.32, 5.95, 17.23], [5.87, 4.97, 17.41], [4.6, 3.93, 17.47], [8.04, 11.87, 17.51], [6.77, 10.83, 17.56], [3.71, 9.85, 17.75], [8.63, 0.7, 17.8], [3.22, 4.73, 17.82], [0.58, 2.22, 18.0], [3.98, 8.26, 18.02], [7.63, 4.98, 18.32], [8.52, 8.35, 18.36], [2.31, 11.1, 18.39], [3.01, 12.93, 18.41], [4.88, 2.74, 18.54], [8.0, 3.12, 18.68], [6.89, 9.32, 18.8], [5.41, 8.07, 18.8], [3.54, 1.36, 18.84], [2.81, 7.62, 18.95], [8.26, 12.55, 18.98], [1.82, 2.24, 19.05], [8.74, 14.39, 19.32], [2.85, 5.74, 19.43], [6.46, 2.43, 19.64], [1.26, 8.51, 19.74], [7.48, 5.93, 20.01], [1.74, 10.36, 20.08], [6.5, 0.54, 20.11], [5.77, 6.8, 20.22], [3.9, 0.1, 20.26], [3.11, 13.59, 20.27], [1.31, 5.05, 20.38], [4.43, 5.43, 20.53], [6.99, 9.98, 20.66], [7.69, 11.81, 20.68], [1.49, 14.56, 20.7], [1.68, 3.19, 20.75], [6.02, 14.64, 21.04], [8.73, 5.95, 21.06], [6.08, 3.44, 21.25], [0.68, 7.46, 21.27], [6.29, 13.05, 21.32], [3.23, 12.07, 21.5], [1.97, 11.04, 21.56], [4.7, 4.23, 21.6], [3.44, 3.2, 21.65], [0.38, 2.22, 21.84], [5.99, 7.81, 21.88], [0.59, 11.83, 21.91], [6.55, 9.32, 22.09], [0.64, 0.63, 22.12], [5.0, 12.05, 22.36], [5.22, 0.71, 22.45], [7.57, 3.45, 22.5], [8.29, 5.26, 22.48], [2.28, 9.85, 22.64], [5.36, 10.21, 22.79], [3.58, 1.66, 22.82], [2.07, 0.44, 22.9], [0.94, 8.48, 22.91], [8.08, 0.01, 23.08], [4.94, 4.9, 23.07], [7.83, 9.38, 23.11], [5.22, 6.78, 23.32], [8.84, 12.85, 23.52], [3.83, 9.6, 23.84], [6.51, 0.9, 23.9], [4.93, 13.08, 24.0], [6.91, 2.79, 24.23], [3.78, 7.69, 24.24], [3.14, 13.8, 24.22], [1.24, 7.09, 24.21], [8.26, 6.01, 24.31], [7.35, 12.24, 24.64], [1.89, 12.35, 24.44], [3.92, 2.3, 24.65], [4.6, 4.17, 24.84], [6.66, 7.01, 24.58], [7.72, 10.33, 24.78], [2.61, 6.92, 25.07], [6.08, 13.15, 25.16], [3.51, 10.49, 25.54], [6.64, 14.64, 25.47], [2.99, 5.32, 25.22], [8.46, 4.46, 25.55], [7.24, 3.36, 25.74], [2.1, 11.33, 25.71], [0.84, 10.26, 25.75], [6.27, 9.42, 25.77], [2.87, -0.01, 25.89], [5.99, 4.3, 26.25], [3.32, 1.55, 25.98], [6.56, 7.82, 25.99], [1.66, 4.11, 25.76], [2.33, 7.55, 26.54], [5.09, 10.65, 26.76], [5.47, 12.55, 26.56], [7.5, 2.13, 26.75], [1.93, 2.36, 26.32], [0.8, 8.66, 27.08], [7.96, 7.52, 26.72], [6.02, 0.88, 27.29], [5.39, 7.1, 26.88], [2.2, 12.22, 27.06], [4.32, 1.75, 27.22], [3.78, 13.33, 27.36], [6.55, 5.68, 27.6], [3.24, 1.69, 52.81], [1.29, 2.9, 51.32], [3.86, 13.92, 51.44], [5.35, 0.41, 49.43], [1.05, 0.46, 49.64], [3.3, 1.63, 47.67], [7.52, 1.64, 47.74], [1.09, 2.85, 45.9], [3.77, 13.91, 45.9], [5.28, 0.4, 44.09], [0.98, 0.4, 44.09], [3.19, 1.62, 42.28], [7.49, 1.62, 42.28], [1.09, 2.85, 40.47], [3.77, 13.91, 40.47], [5.28, 0.4, 38.66], [0.98, 0.4, 38.66], [3.19, 1.62, 36.85], [7.49, 1.62, 36.85], [1.09, 2.85, 35.04], [3.77, 13.91, 35.04], [5.29, 0.38, 33.23], [0.95, 0.26, 33.2], [3.22, 1.67, 31.41], [7.49, 1.61, 31.55], [1.1, 2.94, 29.64], [3.58, 13.98, 29.66], [0.66, 0.89, 27.75], [1.62, 12.74, 52.81], [8.27, 13.95, 51.32], [1.53, 10.24, 51.44], [3.72, 11.46, 49.43], [8.03, 11.51, 49.64], [1.67, 12.68, 47.67], [5.89, 12.69, 47.74], [8.07, 13.91, 45.9], [1.44, 10.22, 45.9], [3.65, 11.45, 44.09], [7.96, 11.45, 44.09], [1.56, 12.68, 42.28], [5.86, 12.68, 42.28], [8.07, 13.91, 40.47], [1.44, 10.22, 40.47], [3.65, 11.45, 38.66], [7.96, 11.45, 38.66], [1.56, 12.68, 36.85], [5.86, 12.68, 36.85], [8.07, 13.91, 35.04], [1.44, 10.22, 35.04], [3.58, 11.52, 33.09], [7.9, 11.41, 33.22], [1.52, 12.66, 31.44], [5.75, 12.76, 31.19], [7.62, 14.32, 29.22], [1.18, 9.84, 29.25], [8.23, 11.84, 27.88], [7.9, 9.06, 52.81], [5.94, 10.27, 51.32], [7.81, 6.55, 51.44], [1.4, 7.77, 49.43], [5.7, 7.83, 49.64], [7.95, 9.0, 47.67], [3.57, 9.01, 47.74], [5.75, 10.22, 45.9], [7.73, 6.54, 45.9], [1.33, 7.76, 44.09], [5.63, 7.76, 44.09], [7.84, 8.99, 42.28], [3.54, 8.99, 42.28], [5.75, 10.22, 40.47], [7.73, 6.54, 40.47], [1.33, 7.76, 38.66], [5.63, 7.76, 38.66], [7.84, 8.99, 36.85], [3.54, 8.99, 36.85], [5.75, 10.22, 35.04], [7.73, 6.54, 35.04], [1.21, 7.84, 33.15], [5.52, 7.84, 33.29], [7.64, 8.95, 30.97], [3.39, 8.91, 31.62], [5.82, 10.55, 29.18], [7.47, 6.27, 29.69], [3.85, 8.3, 28.06], [5.57, 5.37, 52.81], [3.61, 6.58, 51.32], [5.49, 2.87, 51.44], [7.68, 4.09, 49.43], [3.37, 4.14, 49.64], [5.62, 5.31, 47.67], [1.24, 5.32, 47.74], [3.42, 6.54, 45.9], [5.4, 2.85, 45.9], [7.61, 4.08, 44.09], [3.3, 4.08, 44.09], [5.52, 5.31, 42.28], [1.21, 5.31, 42.28], [3.42, 6.54, 40.47], [5.4, 2.85, 40.47], [7.61, 4.08, 38.66], [3.3, 4.08, 38.66], [5.52, 5.31, 36.85], [1.21, 5.31, 36.85], [3.42, 6.54, 35.04], [5.4, 2.85, 35.04], [7.57, 4.02, 33.33], [3.17, 4.06, 33.33], [5.47, 5.29, 31.55], [1.04, 5.27, 31.5], [3.26, 6.37, 29.92], [5.44, 2.91, 29.91], [3.51, 3.88, 28.28]], "largest_force_eV_per_A": 0.051}, "notes_on_the_results": {"warnings": ["Zn₂SiO₄'s bare levels, and so the dipole, are those of its partly filled plane, and may be far from a real surface's. So may the line-up, where the crystals hardly bond.", "PbSe's bare levels, and so the dipole, are those of its partly filled plane, and may be far from a real surface's. So may the line-up, where the crystals hardly bond.", "Spin–orbit coupling may close or invert PbSe's gap, so its edges may be out by a few tenths of an eV.", "The joined cell has rearranged, moving an atom of Pb in PbSe by 1.9 Å, and another search could end elsewhere.", "Alone, the slab of Zn₂SiO₄ has rearranged, moving an atom of Zn by 1.2 Å, much as in the joined cell. Its bare levels are that slab's, and the work is measured against it.", "The comparison with measurements had no search of the whole zone, and took every spin–orbit shift from r²SCAN, so it doesn't test how the edges of PbSe are found here."]}, "run_times": ["structure search with the learned potential PET-MAD and D3 (322 atoms): 1,209 s on 16 vCPUs (AMD EPYC).", "r²SCAN+rVV10 potentials and edges of a bulk crystal in our DFT code, 2 runs (2 to 42 atoms): 4 to 16 s each on 16 vCPUs (AMD EPYC, Intel Xeon).", "HSE06 band edges of a bulk crystal in our DFT code (42 atoms): 19 s on 60 vCPUs (AMD EPYC).", "HSE06 band edges of a bulk crystal in our DFT code (2 atoms): 6 s on 16 vCPUs (AMD EPYC).", "r²SCAN+rVV10 relaxation of a slab in our DFT code, 3 runs (112 to 322 atoms): 152 to 2,558 s each on 16 vCPUs (AMD EPYC, Intel Xeon).", "r²SCAN+rVV10 single point of a slab in our DFT code (322 atoms): 432 s on 60 vCPUs (Intel Xeon).", "r²SCAN+rVV10 single point of a slab in our DFT code, 2 runs (112 to 210 atoms): 197 to 216 s each on 16 vCPUs (Intel Xeon).", "HSE06 band edges of Zn₂SiO₄, at listed points and over the zone, in our DFT code (42 atoms): 31 s on 16 vCPUs (AMD EPYC).", "HSE06 band edges of PbSe, at listed points and over the zone, in our DFT code (2 atoms): 9 s on 16 vCPUs (Intel Xeon).", "HSE06 band edges of PbSe over the zone, without and with spin–orbit coupling, each started from r²SCAN, in our DFT code (2 atoms): 41 s on 16 vCPUs (Intel Xeon)."]}